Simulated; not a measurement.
{"formula": "Ca5P3", "space_group": "Pnma", "property": "magnetic ground state among collinear orders", "method": {"name": "r²SCAN+rVV10", "program": "dft", "known_error": "On insulators without a U in our tests, it told rightly whether a magnet has a net moment or is an antiferromagnet in 124 of 135, missed measured ordered moments by 0.4 μB on average, and gave an order to 9 of 22 that really have none. Its competing phases and elements may have used any of our builds. Put on one zero, their energies agreed within 0.13 meV per atom in nine of ten, but about one magnetic run in fifty ended in another state."}, "notes": ["The moments are spins alone, and a site's is that within a sphere whose radius is about 0.4 of its atom's shortest bond.", "A label such as Ca1 counts that element's sites, in the structure's order."], "caution": "Some of these results are doubtful; see the notes after them.", "structure": {"cell": {"a": 11.813, "b": 8.697, "c": 7.673}, "sites": [["Ca", "4c", 0.004, 0.25, 0.0363], ["Ca", "4c", 0.2207, 0.25, 0.3195], ["Ca", "4c", 0.3007, 0.25, 0.8423], ["Ca", "8d", 0.0872, 0.0359, 0.6819], ["P", "4c", 0.4872, 0.25, 0.0735], ["P", "8d", 0.173, 0.5096, 0.051]], "relaxed_in": "r²SCAN+rVV10", "starting_structure": "a guess, made by putting other elements into another crystal's structure, and relaxing or resizing it with learned potentials"}, "values": {"magnetic_order": "antiferromagnetic", "kind_of_order_is_decided_in_this_method": true, "net_moment_μB_per_formula_unit": 0.0, "site_moments_μB": {"Ca1": [0.06, -0.06], "Ca3": [0.05, -0.05], "Ca4": [0.07, -0.07, 0.06, -0.06], "P1": [0.01, -0.01], "P2": [0.01, -0.01, 0.0]}, "list_of_orders": [{"order": "the ground state's order (spins opposed in none of the Ca1–Ca4 pairs at 3.44 Å, half at 3.47 Å, none of the Ca1–Ca3 pairs at 3.77 Å and all at 5.34 Å)", "energy_meV_per_magnetic_atom": -1.2}, {"order": "spins opposed in none of the Ca1–Ca4 pairs at 3.44 Å, half at 3.47 Å, all of the Ca1–Ca3 pairs at 3.77 Å and none at 5.34 Å", "energy_meV_per_magnetic_atom": -0.9}, {"order": "spins opposed in none of the Ca1–Ca4 pairs at 3.44 Å, half at 3.47 Å, half of the Ca1–Ca3 pairs at 3.77 Å and half at 5.34 Å", "energy_meV_per_magnetic_atom": -0.8}, {"order": "parallel spins", "energy_meV_per_magnetic_atom": 0}]}, "ground_state": {"method": "r²SCAN+rVV10", "program": "dft", "energy_above_hull_meV_per_atom": 9}, "notes_on_the_results": {"notes": ["By their coarse meshes of k-points, the list's energies can be several meV off.", "The crystal lies 9 meV per atom above another structure of this formula, one built by analogy with a form of Ca₅As₃, in space group P6_3/mcm.", "Spins are parallel out to 3.44 Å, and opposed in half of the Ca1–Ca4 pairs at 3.47 Å and in half of the Ca4–Ca4 pairs at 3.53 Å. Each spin is spread over several atoms or lies between them. The spin density's absolute value adds up to 0.95 μB per formula unit, and the moments within atomic spheres, without their signs, to 0.26. The state that counts as parallel spins has a net moment of 1.00 μB per formula unit.", "This is the lowest state found from 30 collinear starts. The list's distances and energies, per magnetic atom, are from rougher runs with fewer k-points, on the structure relaxed from parallel spins. With the full k-points, and relaxed only where that promised a gain, this state lies 1.0 meV per magnetic atom below parallel spins. Relaxing this order promised next to no gain, so its structure is the one to which the parallel start relaxed. Most of the moment lies outside the spheres of the atoms that count as magnetic, so these energies aren't couplings between those atoms' spins. The list leaves out the starts that lost their opposed spins, or that were compared only on other k-points, and some higher states. The atoms that count as magnetic here are 4/5 of the Ca.", "Where a spin is spread over several atoms, as here, the gap in r²SCAN+rVV10 was typically about half of HSE06's in our tests."]}}